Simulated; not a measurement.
{"property": "local vibrational modes of a defect", "host": "4H-SiC", "formula": "SiC", "defect": "B on a site of Si paired with Cl on a site of C", "symbol": "B_Si–Cl_C", "charge": "0", "space_group_of_the_host": "P6_3mc", "series": ["Local modes of B on a site of Si paired with another defect, in 4H-SiC", "Local modes of B_Si–Cl_C in 4H-SiC, by charge", "Local modes of B_Si–Cl_C(0) across hosts"], "method": "Every value is calculated by DFT, and not measured, in the plane-wave PAW program VASP 6.6.1, and is in the meta-GGA r²SCAN unless it's under another method's name. The cell has 96 sites, on the lattice of r²SCAN in our DFT code, with one mean-value k-point, a cutoff of 500 eV and the PAW files B_GW, C_GW_new, Cl_GW and Si. Each run began with a rough one in PBEsol. The form and spin that it starts from were the lowest at this charge in HSE06, in a search of many sites, shapes and spins in our DFT code, on an earlier build, in which this charge is stable for some Fermi levels. That leaves out states whose carrier spreads into the host's bands. Such a search misses a lower form in about 4% of cases. r²SCAN relaxed that start, and moved the light atom (B#1) by ±0.02 Å along three axes. The other force constants began as the perfect supercell's in r²SCAN, with guessed springs for new bonds. Those that a local mode needs were then calculated, by further moves along it, until at least 95% of it lay along calculated moves. That analysis is by our own code. To compare methods, the screened hybrid HSE06 and the GGAs PBEsol and RPBE were each set to relax the defect in that cell, and to move one light atom there along its stiffest axis. All keep that one lattice. Each method's own would change its values. There is no dispersion term, spin–orbit coupling, temperature or zero-point expansion of the lattice.", "lab_check": "For modes of heavier atoms, r²SCAN passed a check against 45 measured lines in semiconductors, with none in an oxide. It found no mode for one. Its harmonic values of the rest were 2.0% off on average and 9% at worst, and its changes between defects in one host were 8% off, with the right sign in 269 of the 270 that were over 3%. HSE06 was about 2% off, and PBEsol and RPBE 3 to 4% too low. Over both H and heavier atoms, 45 isotope shifts were 4.6% off. Most of the measured lines were read in abstracts, reviews and tables, and no mode in a gap of the host's bands was among them.", "known_error": "In 95 defects in oxides, nitrides and other crystals with wide gaps, a cell of about twice this size changed local modes by 0.5% on average and 2.6% at most, but for one that relaxed otherwise. A 2×2×2 k-mesh changed those of about 120 defects by 0.2% on average and 3% at most. Harder PAW files at 950 eV changed 115 defects' modes by 0.5% on average and 7% at most. Moving every atom changed three defects' by at most 0.2%. A mode near a band's edge can count as local in one cell and not in another, and one can be missed if it's weakly localised, above all in a gap, or if it lies mostly on a displaced neighbour. Under 1,000 cm⁻¹ HSE06's values, which come from its forces, are now and then rough. ", "definitions": "A local mode here lies outside the perfect crystal's phonon bands (over 1% above their top, or in a gap and 2.5% clear of them), and has at least 30% of its kinetic energy on the light atoms and their neighbours. The defect's other atoms may have modes of their own, which are given apart, and only where they were calculated and lie over 2% above the bands. The point group is that of the atoms within about 3 Å of the defect, to 0.05 Å. Modes that it makes degenerate are given as one, at their mean, since the cell's shape and its k-points can split them, and can lower the point group too. Wavenumbers are harmonic unless they're called anharmonic, and are for each element's commonest isotope. Whether a mode shows in infrared absorption or Raman scattering isn't calculated. A light atom's force constants and own wavenumbers are with every other atom held, along its three principal axes, and aren't lines of a spectrum. Its quartiles are those of the wavenumbers among which its kinetic energy along that axis is shared once all atoms move. Inside the host's bands these are rough, since they rest mostly on the perfect crystal's force constants, and are no sharp lines. A small v is a vacancy.", "structure_in_r²SCAN": {"shape": "One Cl lies on a 4-fold site of C, with 3 Si at 2.18 to 2.60 Å and 1 B at 2.38 Å. One B lies 0.50 Å from a 4-fold site of Si, with 3 C at 1.64 to 1.66 Å. Those two atoms are 2.38 Å apart. Of the host's other atoms, these have drawn together: Si–Si from 3.08 to 2.52 Å, Si–Si from 3.08 to 2.50 Å and Si–Si from 3.08 to 2.50 Å.", "point_group": "C1", "atoms_Å": {"B#1": "0.000 0.000 0.000", "C#2": "1.412 0.406 -0.723", "C#3": "-1.424 0.406 -0.722", "C#4": "-0.005 -0.415 1.605", "Si#5": "2.113 -3.476 0.082", "Cl#6": "-0.008 -2.242 -0.787"}, "largest_force_left_eV/Å": 0.006}, "electrons_in_r²SCAN": {"net_spin_μB": 0, "least_gap_within_one_spin_at_the_k_point_eV": 0.97, "energies_of_other_net_spins_above_it_unrelaxed_eV": {"2 μB": 0.81}}, "top_of_the_host's_phonon_bands_in_r²SCAN": "956 cm⁻¹, from the force constants of a perfect cell of 160 sites. Those lack the long-range field of the longest longitudinal optical waves, which may lie higher, or in a gap. Without that field a gap among the optical bands can also close, and a mode in it then isn't listed.", "local_modes": "In r²SCAN none was found about B#1, whose motion is shared among the host's own modes, or only weakly localised.", "light_atoms_in_r²SCAN": [{"atom": "B#1", "neighbours_Å": {"C#2": 1.638, "C#3": 1.647, "C#4": 1.657}, "principal_axes": [{"axis": "-0.96 -0.07 0.27", "force_constant_eV/Å²": 22.6, "own_wavenumber_cm⁻¹": 747, "quartiles_cm⁻¹": [560, 770, 940]}, {"axis": "0.28 -0.33 0.90", "force_constant_eV/Å²": 21.3, "own_wavenumber_cm⁻¹": 725, "quartiles_cm⁻¹": [550, 740, 880]}, {"axis": "-0.02 -0.94 -0.34", "force_constant_eV/Å²": 12.0, "own_wavenumber_cm⁻¹": 544, "quartiles_cm⁻¹": [490, 520, 590]}]}], "own_wavenumber_of_B#1_along_its_stiffest_axis": {"by_method_cm⁻¹": {"r²SCAN": 747, "HSE06": 765, "PBEsol": 754, "RPBE": 756}, "methods'_range_as_%_of_their_mean": 2.3}, "bonds_by_method_Å": {"mean from B#1 to C#2, C#3 and C#4": {"r²SCAN": 1.647, "HSE06": 1.646, "PBEsol": 1.642, "RPBE": 1.644}}, "host_crystal": {"primitive_cell_Å": ["3.0779 0.0000 0.0000", "-1.5390 2.6655 0.0000", "0.0000 0.0000 10.0772"], "supercell_matrices": {"96 sites": [[4, 2, 0], [-2, 2, 0], [1, 2, 1]]}}, "run_times": ["r²SCAN relaxation, force constants and local modes, in VASP, in the small cell (96 atoms): 2,890 s on 16 vCPUs (AMD EPYC).", "HSE06 relaxation and displacements, in VASP, in the small cell (96 atoms): 561 s on 32 vCPUs (AMD EPYC).", "PBEsol relaxation and displacements, in VASP, in the small cell (96 atoms): 363 s on 16 vCPUs (AMD EPYC).", "RPBE relaxation and displacements, in VASP, in the small cell (96 atoms): 233 s on 16 vCPUs (AMD EPYC).", "r²SCAN single point at another spin, in VASP, in the small cell (96 atoms): 167 s on 16 vCPUs (AMD EPYC)."]}